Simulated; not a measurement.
{"title": "Ge dissolved in ordered Ta₄N₃", "series": ["Ge in conducting nitrides, between the sites", "Ge in conducting nitrides, on a metal's site", "Ge in conducting nitrides, on a non-metal's site", "Guests in ordered Ta₄N₃, between the sites", "Guests in ordered Ta₄N₃, on the N site", "Guests in ordered Ta₄N₃, on the Ta site"], "method": "Plane-wave PAW DFT in our DFT code, in a neutral periodic cell of the ideal crystal, of fixed size, at 0 K, with no zero-point energy or spin–orbit coupling. The learned potentials PET-MAD-S 1.6 and PET-OMat-S 1.0 proposed starting structures, and give none of the values. r²SCAN relaxed them with quicker settings: a 2×2×2 k-mesh, a smearing of 0.2 eV, coarser grids, larger cores for a host's late metals, and plane waves that fade out around 390 eV. r²SCAN's energies are single points at those structures, on a 6×6×6 mesh (interpolated from a coarser one) with that cutoff at 510 eV and a search for lower electronic and magnetic states, and are extrapolated from a smearing of 0.1 eV to none. PBEsol, RPBE and optB86b-vdW gave single points on the coarse mesh, with spin only where r²SCAN has moments and with those structures stretched to each one's own lattice, and take r²SCAN's correction for the mesh. Tantalum has 13 valence electrons.", "definitions": "A solution energy is that of putting one guest atom in the crystal, and is positive where that costs energy. The guest comes from diamond-cubic Ge. A removed host atom joins its own pure element (body-centred cubic Ta; N₂ gas), so energies for different sites aren't for one equilibrium. A relaxation volume is by how much the defect would swell the crystal at a fixed shape (which the bulk modulus also assumes), from the cell's pressure. The strain energy is roughly what that swelling would take off the solution energy, and hasn't been taken off.", "known_errors": "These solution energies haven't been checked against measurements. In tests, a final mesh 1.6 times as dense moved 9 solution energies by 0.03 eV on average (0.9% of their size, and 0.06 eV at most). Cells of twice the size moved 15 solution energies by 0.05 eV on average (1.4% of their size, and 0.19 eV at most). VASP in our DFT code's place moved 9 solution energies by 0.01 eV on average (0.3% of their size, and 0.03 eV at most).", "host": {"name": "ordered Ta₄N₃", "structure": "Nb₄N₃ type, which is rock salt with ordered vacancies on a quarter of the nitrogen sites", "space_group": "I4/mmm (139)", "r²SCAN lattice constants, Å": [4.381, 4.381, 8.578], "r²SCAN bulk modulus, GPa": 324, "supercell": "112 sites, at least 12.26 Å from their images", "formation energy, eV per atom": {"r²SCAN": -1.06, "PBEsol": -1.1, "RPBE": -0.75, "optB86b-vdW": -1.09}, "r²SCAN mean Bader charges, e": {"Ta": 1.41, "N": -1.89}}, "sites": {"on the Ta site": {"solution energy, eV": {"against pure Ta": {"r²SCAN": 2.33, "PBEsol": 2.57, "RPBE": 2.1, "optB86b-vdW": 2.42}}, "agreement": "r²SCAN, PBEsol, RPBE and optB86b-vdW put it from 2.10 to 2.57 eV, a spread of 20% of r²SCAN's value.", "in r²SCAN": {"guest's nearest atoms' distances, Å": {"Ta": [2.44, 2.44, 2.44, 2.44, 2.67], "N": [2.77, 2.77, 2.77, 2.77]}, "guest's Bader charge, e": -0.68, "guest's Bader volume, Å³": 16.4, "guest's moment, μB": 0.0, "relaxation volume, Å³": 6.2, "those distances in the perfect crystal, Å": {"N": [2.2, 2.2, 2.2, 2.2, 2.3]}, "guest's distance from the site, Å": 1.39, "largest move of a host atom, Å": 0.18, "strain energy of the fixed cell, eV": 0.03, "atoms around the guest (x y z from it, Å)": "Ta 0.00 -2.37 -0.59; Ta 2.37 0.00 -0.59; Ta -2.37 0.00 -0.59; Ta 0.00 2.37 -0.59; Ta 0.00 0.00 -2.67; N 0.00 -2.28 1.57; N -2.28 0.00 1.57; N 0.00 2.28 1.57; N 2.28 0.00 1.57; N 2.21 -2.21 -0.62; N -2.21 -2.21 -0.62; N 2.21 2.21 -0.62; N -2.21 2.21 -0.62; Ta 2.16 2.16 1.68; Ta 2.16 -2.16 1.68; Ta -2.16 -2.16 1.68; Ta -2.16 2.16 1.68; N 0.00 2.19 -2.73; N -2.19 0.00 -2.73; N 0.00 -2.19 -2.73; N 2.19 0.00 -2.73", "each Wyckoff site's energy over the lowest, with the quicker settings, eV": [["4c", 1.65], ["4e", 0.0]]}}, "on the N site": {"solution energy, eV": {"against pure N": {"r²SCAN": 6.23, "PBEsol": 6.28, "RPBE": 5.47, "optB86b-vdW": 6.19}}, "agreement": "r²SCAN, PBEsol, RPBE and optB86b-vdW put it from 5.47 to 6.28 eV, a spread of 13% of r²SCAN's value.", "in r²SCAN": {"guest's nearest atoms' distances, Å": {"Ta": [2.4, 2.4, 2.4, 2.4, 2.46, 2.46], "N": [3.09, 3.09, 3.09, 3.09, 3.09, 3.09, 3.09, 3.09]}, "guest's Bader charge, e": -1.43, "guest's Bader volume, Å³": 16.4, "guest's moment, μB": 0.0, "relaxation volume, Å³": 14.2, "those distances in the perfect crystal, Å": {"Ta": [2.19, 2.19, 2.19, 2.19, 2.3, 2.3]}, "guest's distance from the site, Å": 0.0, "largest move of a host atom, Å": 0.21, "strain energy of the fixed cell, eV": 0.15, "atoms around the guest (x y z from it, Å)": "Ta 0.00 -2.40 0.00; Ta -2.40 0.00 0.00; Ta 0.00 2.40 0.00; Ta 2.40 0.00 0.00; Ta 0.00 0.00 -2.46; Ta 0.00 0.00 2.46; N 0.00 -2.21 -2.16; N 0.00 -2.21 2.16; N 2.21 0.00 -2.16; N 0.00 2.21 -2.16; N -2.21 0.00 -2.16; N -2.21 0.00 2.16; N 2.21 0.00 2.16; N 0.00 2.21 2.16", "each Wyckoff site's energy over the lowest, with the quicker settings, eV": [["2a", 0.0], ["4d", 1.13]]}}, "added, as an interstitial": {"solution energy, eV": {"r²SCAN": 4.48, "PBEsol": 4.21, "RPBE": 4.34, "optB86b-vdW": 4.18}, "agreement": "r²SCAN, PBEsol, RPBE and optB86b-vdW put it from 4.18 to 4.48 eV, a spread of 7% of r²SCAN's value.", "in r²SCAN": {"form": "The guest lies off the sites, 1.99 Å from the nearest.", "guest's nearest atoms' distances, Å": {"Ta": [2.38, 2.38, 2.44, 2.44, 2.45, 2.45], "N": [3.03, 3.04, 3.04, 3.04, 3.07]}, "guest's Bader charge, e": -1.13, "guest's Bader volume, Å³": 15.6, "guest's moment, μB": 0.0, "relaxation volume, Å³": 15.5, "atoms around the guest (x y z from it, Å)": "Ta 0.12 -0.13 2.37; Ta 0.10 -0.13 -2.37; Ta 0.03 2.44 0.00; Ta -2.44 -0.03 0.00; Ta 0.03 -2.45 0.00; Ta 2.45 -0.03 0.00; N 0.03 2.14 2.15; N 0.03 2.14 -2.15; N -2.15 -0.03 2.15; N -2.15 -0.03 -2.15; N -2.17 2.17 0.00; N 2.22 2.17 0.00; N -2.17 -2.23 0.00; N 2.27 -0.03 -2.15; N 2.27 -0.03 2.14; N 0.02 -2.28 2.14; N 0.02 -2.28 -2.14; N 2.23 -2.23 0.00", "strain energy of the fixed cell, eV": 0.18}}}, "notes_on_the_results": {"doubts": ["In r²SCAN this ideal crystal would gain by forming vacancies at any chemical potentials, so a real one probably differs from it, and nothing is given for an equilibrium."]}, "run_times": ["r²SCAN relaxation of the perfect supercell, in our DFT code (112 atoms): 73 s on 16 vCPUs (AMD EPYC).", "r²SCAN single points at the full cutoff, on the fine mesh with a search for lower electronic states, and on the coarse mesh, in our DFT code (112 atoms): 1,028 s on 16 vCPUs (AMD EPYC).", "single points in PBEsol, RPBE, optB86b-vdW, in our DFT code (112 atoms): 108 s on 8 vCPUs (AMD EPYC).", "relaxations of a reference crystal or molecule in each functional, in our DFT code, 8 runs (1 to 8 atoms): 5 to 128 s each on 8 vCPUs (AMD EPYC).", "a search for single sites' forms with the learned potential PET-MAD-S 1.6, which only proposes structures, 2 runs (112 atoms): 229 to 395 s each on 4 vCPUs (Intel Xeon).", "r²SCAN relaxations of one site, in our DFT code, 2 runs (112 atoms): 199 to 355 s each on 8 vCPUs (AMD EPYC 9755).", "r²SCAN single points at the full cutoff, on the fine mesh with a search for lower electronic states, and on the coarse mesh, in our DFT code, 8 runs (112 to 113 atoms): 42 to 61 s each on one H100.", "single points in PBEsol, RPBE, optB86b-vdW, in our DFT code, 3 runs (112 to 113 atoms): 10 to 30 s each on one H100.", "a search for forms and paths with the learned potential PET-MAD-S 1.6, which only proposes structures, 2 runs (113 atoms): 4,139 to 4,201 s each on 8 vCPUs (AMD EPYC, Intel Xeon).", "a stretch of the search for the lowest path, which is many r²SCAN relaxations and elastic bands, in our DFT code, 3 runs (113 atoms): 406 to 878 s each on one H100.", "a search for forms and paths with the learned potential PET-OMat-S 1.0, which only proposes structures (113 atoms): 4,135 s on 8 vCPUs (Intel Xeon)."]}